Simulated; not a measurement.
{"reaction": "Mo((CH3)3CN)2Cl2 + HI → Mo((CH3)3CN)2ClI + HCl", "what": "Protolysis in the gas: the I of HI takes the place of Cl on Mo, and that leaves with its H.", "abbreviations": {"(CH3)3CN": "tert-butylimido, bound by N"}, "about": "One reaction of two uncharged molecules in the gas. The first is a precursor for atomic layer or chemical vapour deposition, a fragment of one or the product of its earlier exchanges, and the other a co-reactant, etchant, by-product or radical that it may meet. Such reactions run where doses overlap, and are only analogues of those on a surface. The reaction was listed by rule, so the same pair may react faster in another way, and its molecules may never have been made. Each is taken as a monomer, though some, such as BH3 and many of Al's, dimerise. Formulas show which atoms are joined, and no multiple bonds.", "method": {"program": "PySCF 2.15.1, in Gaussian basis sets with density fitting. Elements beyond Kr have scalar-relativistic core potentials, and lighter ones no relativity.", "search": "The learned potential OrbMol-v2 searched each molecule's shapes, conformers and spins. It sought the path from random guesses with the bonds half made, and by drawing the free molecules together, and followed each saddle down on both sides. Isomers of one complex are taken to interconvert freely.", "structures": "The lowest few forms of each molecule and the lowest path's saddles were relaxed in ωB97X-D3(BJ), in def2-TZVP with def2-SVP on C and H. So were that path's intermediates, and the reactants' complex and the deepest one where the potential binds them by over 34 kJ/mol, in one whole spin. That functional also gave the harmonic vibrations (by finite differences), the dipoles, the Mayer bond orders and the Hirshfeld charges, whose free atoms are spherical, spin-restricted Hartree–Fock ones.", "energies": "Single points on those structures in def2-TZVPD, with no counterpoise correction. ωB97M-V is the main method, and each molecule has the spin that is lowest in it. Open shells are unrestricted, and so is a singlet saddle, pair's complex or molecule with a partly filled d shell, where ωB97X-D3(BJ) finds that lower. Those states were tested for stability only in that functional, from which the others start. The d⁰ molecules of Cr, Ru and Os were tested too, unless a doubt says otherwise, but are taken as open shells only where all four functionals prefer that by 8 kJ/mol or more, since exact exchange favours it. Other singlet molecules are restricted and untested. r²SCAN has no exact exchange, and usually puts barriers too low. Spin–orbit coupling is left out, but for the levels of free O, OH and halogen atoms, which are from separate first-order PBE0 runs in our DFT code.", "thermal_terms": "Ideal gases at 1 bar, of rigid rotors with unscaled harmonic vibrations, each in one conformer. The entropy of modes under about 100 cm⁻¹ is damped by Grimme's formula. All the methods share these terms.", "rates": "Transition-state theory from the free reactants over each saddle, with Eckart's tunnelling. That is in series with their meeting, as hard spheres 5 Å across, and with the products' parting, by detailed balance with such a meeting (or for a single product, with its falling apart at kT/h). They're forward rates, in the limit of high pressure, with any complex in a steady state. An error of 10 kJ/mol changes one eightfold at 300 °C. The shared entropies' error can be tenfold too, and isn't in the spread."}, "known_errors": ["Against measurements on small molecules, ωB97M-V missed three of our five marks. Its reaction enthalpies are off by 7 kJ/mol on average (8%) in 27 cases with no transition metal, which passed, and by 20 (24%) in 14 with one, which missed. Its 16 rates of abstraction are off threefold on average, which passed. Its 12 other rates are off twentyfold, and their changes between like cases by 106%, which missed. The worst are its only two of transition metals: Ti(NMe2)4 with NH3 is ten million times too slow, for no known reason, and Fe(CO)4 with H2, which changes spin, 20,000 times too fast. Its 20 activation energies are off by 7 kJ/mol (42%), which missed. In that order CCSD(T), which lacks that Ti case, is off by 6%, 16%, elevenfold, eightfold and 21%. Four more cases have no calculated rate. Nearly all the rates are of silanes and germanes, and none is of Mo, W, Ru, Rh or Ir, nor of an exchange between centres, a silylation, an addition to an oxo or a transfer of O.", "In 47 random cases with a rate, most of them small, a separate search from other random starts gave one over ten times higher in 1 (2%), by 300,000 times, and over ten times lower in 2.", "DFT refines only the potential's lowest saddle for a stage, unless that fails. "], "molecules": {"Mo((CH3)3CN)2Cl2": {"spin": "singlet", "reacting_bonds": ["Mo–Cl 2.29 Å, order 0.93"], "charges_e": ["Mo +0.70"], "dipole_D": 4.98, "symmetry_number": 2}, "HI": {"spin": "singlet", "reacting_bonds": ["H–I 1.61 Å, order 0.99"], "dipole_D": 0.51, "symmetry_number": 1}, "Mo((CH3)3CN)2ClI": {"spin": "singlet", "reacting_bonds": ["Mo–I 2.61 Å, order 1.04"], "charges_e": ["Mo +0.64"], "dipole_D": 4.97, "symmetry_number": 1}, "HCl": {"spin": "singlet", "reacting_bonds": ["H–Cl 1.28 Å, order 0.99"], "dipole_D": 1.26, "symmetry_number": 1}}, "reaction_enthalpy_at_298_K_kJ_mol": {"ωB97M-V": -6.1, "PW6B95-D3(BJ)": -9.3, "PBE0-D3(BJ)": -10.3, "r²SCAN-D4": -3.8, "range": "6.5 kJ/mol, of values near zero", "signs": "agree"}, "of_which_zero_point_kJ_mol": 2.4, "reaction_entropy_at_298_K_J_mol_K": -0.8, "ωB97M-V_reaction_free_energy_at_1_bar_kJ_mol": {"100 °C": -5.7, "200 °C": -5.5, "300 °C": -5.2, "400 °C": -4.8}, "paths": [{"whole_spin": "singlet", "tries": 200, "path": "The lowest found. A lower one may exist.", "stages": [{"saddle_between": "the reactants' complex and the products' complex, by descents on the potential, whose saddle is like this one", "imaginary_mode_cm-1": "468i", "enthalpy_over_the_free_reactants_at_298_K_kJ_mol": {"ωB97M-V": 34.4, "PW6B95-D3(BJ)": 26.0, "PBE0-D3(BJ)": 17.7, "r²SCAN-D4": 20.7, "range": "16.7 kJ/mol, 68% of their mean size", "signs": "agree"}, "of_which_zero_point_kJ_mol": -2.3, "entropy_at_298_K_J_mol_K": -146.9, "parting": ["Mo–Cl 2.51 Å, order 0.63", "H–I 1.79 Å, order 0.60"], "forming": ["Mo–I 2.91 Å, order 0.55", "H–Cl 1.66 Å, order 0.32"], "charge_on_the_first_reactants_atoms_e": -0.01, "structure_Å": "Mo 0.00 0.00 0.00; C 3.43 0.60 1.53; H 4.21 0.90 2.24; H 3.77 0.85 0.51; H 3.29 -0.49 1.59; C 2.12 1.33 1.85; C 2.29 2.85 1.73; H 3.03 3.21 2.46; H 1.33 3.36 1.91; H 2.64 3.11 0.72; C 1.59 0.95 3.24; H 2.29 1.30 4.02; H 0.61 1.41 3.42; H 1.48 -0.14 3.34; N 1.14 0.92 0.87; C -0.69 -3.86 0.86; H -0.64 -4.77 1.48; H -1.75 -3.66 0.62; H -0.15 -4.05 -0.08; C -0.08 -2.67 1.61; C -0.87 -2.36 2.89; H -1.92 -2.13 2.65; H -0.44 -1.49 3.41; H -0.84 -3.23 3.56; C 1.40 -2.92 1.91; H 1.84 -2.08 2.46; H 1.97 -3.05 0.97; H 1.52 -3.84 2.51; N -0.20 -1.51 0.75; Cl -1.97 1.04 0.70; Cl 1.70 -0.88 -1.62; I -0.96 0.74 -2.65; H 0.58 -0.16 -2.62"}]}], "rates": {"°C": [100, 200, 300, 400], "log10_rate_constant_cm3_per_molecule_and_s": {"ωB97M-V": [-18.9, -17.7, -16.9, -16.4], "PW6B95-D3(BJ)": [-17.7, -16.8, -16.2, -15.7], "PBE0-D3(BJ)": [-16.5, -15.9, -15.4, -15.1], "r²SCAN-D4": [-17.0, -16.2, -15.7, -15.3], "range": [2.4, 1.8, 1.5, 1.3]}, "ωB97M-V_log10_chance_per_collision": [-9.2, -8.1, -7.4, -6.9], "ωB97M-V_limited_at_300_°C_by": "a saddle", "ωB97M-V_tunnelling_factor_at_the_highest_saddle": [1.2, 1.1, 1.1, 1.0]}, "run_times": ["search over shapes, conformers and spins, with the learned potential OrbMol-v2, 2 runs (31 atoms): 84 to 95 s each on 16 vCPUs (Intel Xeon).", "ωB97X-D3(BJ) relaxations and vibrations, and single points in four functionals, in PySCF, 2 runs (31 atoms): 3,933 to 4,756 s each on 16 vCPUs (AMD EPYC).", "search over shapes, conformers and spins, with the learned potential OrbMol-v2, 2 runs (2 atoms): 7 to 10 s each on 4 vCPUs (AMD EPYC, Intel Xeon).", "ωB97X-D3(BJ) relaxations and vibrations, and single points in four functionals, in PySCF, 2 runs (2 atoms): 8 to 11 s each on 4 vCPUs (AMD EPYC).", "search for a reaction's path, with the learned potential OrbMol-v2, 2 runs (33 atoms): 1,005 to 1,699 s each on 16 vCPUs (AMD EPYC, Intel Xeon).", "ωB97X-D3(BJ) saddle search and vibrations, and single points in four functionals, in PySCF (33 atoms): 4,958 s on 32 vCPUs (AMD EPYC)."]}